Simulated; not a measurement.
{"material": "Fm-3m Ag(100) on P4/nmm BaHfN₂(001)", "family": "metals on semiconductors and insulators", "design": {"substrate": "BaHfN2", "film": "Ag", "fit": 1}, "method": "One abrupt interface between two stoichiometric slabs in vacuum, at 0 K, with the film strained to the substrate. Each crystal was relaxed beforehand in r²SCAN+rVV10 in VASP. The learned potential PET-MAD ranked its faces and endings, and with D3 chose the arrangement, and but for a ferromagnet set the film's thinning and inner displacements and each slab's far face, which DFT holds as they are. r²SCAN+rVV10 in our DFT code (PAW, 480 eV, dipole correction) relaxed up to 6 Å on each side of the interface, and the same atoms of each slab alone, for up to three pairs of endings. The values are those of the pair with the highest work of separation less what its two cuts cost in the potential. Band edges are those of the unstrained bulk crystals in HSE06, plus any spin–orbit shift from r²SCAN in VASP, lined up by the atoms' potentials in each slab's middle, and followed to the interface along any field there.", "check_against_measurements": {"summary": "The barriers were compared with published measurements on 249 pairs, whatever face was measured and with a pair's two barriers related by its measured gap, and were 0.45 eV off for electrons and 0.53 for holes (root mean square), with the largest misses on wide gaps. Their differences between two substrates under one metal beat predicting none, though for electrons only narrowly without the gaps of over 5 eV, but those between two metals on one substrate didn't: they were 0.44 eV off against 0.38, though 70% of those measured at 0.2 eV or more had the right sign. The works were compared with those of 62 pairs, mostly from liquid drops on ceramics or glass and then raised by 28% (the median by which the solid metals' calculated surface energies exceed their liquids' measured surface tensions), and were 0.76 J/m² too high on average, most of all on nitrides, SiC and diamond, and their differences were worse than predicting none (1.04 against 0.54 J/m²). The dipole is unchecked. Where two metals' barriers were calculated to differ by 0.65 eV or more, the measured difference was typically a third of that, so a ranking of metals is the calculation's, and may not hold in real contacts. The 25 electron barriers that were calculated at 0.6 eV or less, with 1.5 eV or more for holes, were 0.5 eV too low on average. About a fifth of the library was added after this comparison: most of its magnets, ordered alloys and semimetals, every crystal of over 24 atoms, and those with Pr, Nd or a noble gas. Eleven electron barriers with those metals, seven of them Cr's, were then 0.77 eV off, or 0.43 without Cr on BN, which was 2.2 eV too low. Three more were stopped unfinished.", "properties": {"electron barrier": {"bar": "missed, with an error in a change of substrate of 0.63 eV, against a bar of 0.40 and 1.31 for predicting no change", "least_change_taken_as_resolved": "0.65 eV"}, "hole barrier": {"bar": "missed, with an error in a change of substrate of 0.80 eV, against a bar of 0.40 and 1.71 for predicting no change", "least_change_taken_as_resolved": "0.8 eV"}}, "failed": {"a barrier's change between two metals on one substrate": "an error of 0.44 eV, against a bar of 0.40 and 0.38 for predicting no change", "work of separation": "an error in a change of 1.04 J/m², against a bar of 0.45 and 0.54 for predicting no change"}}, "known_limit": "Against measurements of liquid metals on crystals with a gap, this method's works of separation did worse than predicting no change. They are those of ideal, clean faces, and can be many times the measured ones, above all on diamond, SiC and nitrides.", "warnings": ["Nothing tests whether the two crystals would react, or whether this interface could be grown. Other faces, endings or oxygen contents can give very different values."], "substrate": {"formula": "BaHfN2", "space_group": "P4/nmm", "lattice_lengths_A": [4.123, 4.123, 8.356], "face": "(001)", "cells_in_the_ending": 1, "outer_planes_before_relaxing": "BaN, Hf at 2.2 Å, N₂ at 2.9 Å", "hse06_gap_eV": 2.14, "spin_orbit_coupling_included": true, "bare_ionisation_energy_eV": 2.51, "bare_electron_affinity_eV": 0.37}, "film": {"formula": "Ag", "space_group": "Fm-3m", "lattice_lengths_A": [4.083, 4.083, 4.083], "face": "(100)", "cells_in_the_ending": 1, "outer_planes_before_relaxing": "Ag, Ag at 2.0 Å", "bare_work_function_eV": 4.38}, "fit": "2 cells of Ag(100) on 1 of BaHfN₂(001), with [010] along [100], in 17.0 Å² and 36 atoms; the film is strained by +1.0% and +1.0% in the plane and −1.4% along its normal", "values": {"electron_barrier_eV": 1.06, "hole_barrier_eV": 1.08, "work_of_separation_J_per_m2": 0.86, "shortest_distance_across_A": 2.48, "interface_dipole_eV": 2.95}, "standard_errors": {}, "definitions": {"electron_barrier_eV": "The substrate's conduction edge less the Fermi level.", "hole_barrier_eV": "The Fermi level less the substrate's valence edge.", "work_of_separation_J_per_m2": "The energy to part the interface into two relaxed slabs, with the film still strained.", "shortest_distance_across_A": "The shortest distance between an atom of the substrate and one of the film.", "interface_dipole_eV": "How far joining raises the film's levels against the substrate's, from where a common vacuum level puts them."}, "search": ["the learned potential PET-MAD, with D3's dispersion, relaxed 32 placings, and has a work of separation of 0.87 J/m² for this one", "BaHfN₂ ends, before relaxing and in one cell of its face, in BaN, Hf at 2.2 Å, N₂ at 2.9 Å"], "other_endings": [], "bonding": "shortest distance across 2.48 Å (Ag–N, the film's atom first); contacts within 1.17 times their covalent radii and 0.7 Å of both atoms' shortest: Ag–N 5.9 per nm² at 2.48 Å, Ag–Ba 5.9 per nm² at 3.00 Å", "structure": {"cell_A": [[4.123, 0.0, 0.0], [0.0, 4.123, 0.0], [0.0, 0.0, 50.4]], "symbols": "Ba N Hf N N Hf N Ba Ba N Hf N N Hf N Ba Ba N Hf N N Hf N Ba Ag Ag Ag Ag Ag Ag Ag Ag Ag Ag Ag Ag", "substrate_atoms": 24, "positions_from_the_learned_potential_A": [[0.0, 2.06, 7.43], [2.05, 4.12, 7.78], [2.06, 4.12, 9.74], [0.0, 4.12, 10.46], [2.06, 2.06, 10.46], [0.0, 2.06, 11.17], [0.0, 2.06, 13.15], [2.06, 0.0, 13.37], [0.0, 2.06, 15.9], [2.06, 0.0, 16.12], [2.06, 0.0, 18.1], [0.0, 0.0, 18.81], [2.06, 2.06, 18.81], [0.0, 2.06, 19.53], [0.0, 2.06, 21.51], [2.06, 0.0, 21.72], [0.0, 2.06, 24.26], [2.06, 0.0, 24.47], [2.06, 0.0, 26.45], [0.0, 0.0, 27.16], [2.06, 2.07, 27.16], [0.0, 2.07, 27.89], [0.01, 2.08, 29.84], [2.05, 4.12, 30.12], [4.1, 0.04, 42.97], [4.1, 2.1, 41.0], [4.11, 0.04, 38.97], [4.11, 2.1, 36.96], [4.11, 0.04, 34.95], [4.11, 2.1, 32.62], [2.04, 2.1, 42.97], [2.04, 0.04, 41.0], [2.05, 2.1, 38.97], [2.05, 0.04, 36.96], [2.05, 2.1, 34.95], [2.05, 0.05, 33.14]], "relaxed_positions_A": [[0.0, 2.06, 7.43], [2.05, 4.12, 7.78], [2.06, 4.12, 9.74], [0.0, 4.12, 10.46], [2.06, 2.06, 10.46], [0.0, 2.06, 11.17], [0.0, 2.06, 13.15], [2.06, 0.0, 13.37], [0.0, 2.06, 15.9], [2.06, 0.0, 16.12], [2.06, 0.0, 18.1], [0.0, 0.0, 18.81], [2.06, 2.06, 18.81], [0.0, 2.06, 19.53], [0.0, 2.06, 21.51], [2.06, 0.0, 21.72], [0.0, 2.06, 24.26], [2.06, 0.0, 24.47], [2.06, 0.0, 26.45], [-0.0, 0.0, 27.16], [2.06, 2.06, 27.16], [-0.0, 2.06, 27.88], [-0.0, 2.07, 29.84], [2.06, 4.13, 30.04], [4.11, 0.02, 42.82], [4.11, 2.08, 40.85], [4.12, 0.02, 38.82], [4.12, 2.08, 36.8], [4.12, 0.02, 34.82], [4.12, 2.07, 32.32], [2.05, 2.08, 42.82], [2.05, 0.02, 40.85], [2.05, 2.08, 38.82], [2.05, 0.02, 36.8], [2.05, 2.08, 34.82], [2.06, 0.02, 33.04]], "largest_force_eV_per_A": 0.022}, "run_times": ["structure search with the learned potential PET-MAD and D3 (36 atoms): 81 s on 16 vCPUs (AMD EPYC).", "r²SCAN+rVV10 potentials and edges of a bulk crystal in our DFT code (8 atoms): 6 s on 16 vCPUs (AMD EPYC).", "HSE06 band edges of a bulk crystal in our DFT code (8 atoms): 8 s on 16 vCPUs (Intel Xeon).", "r²SCAN+rVV10 relaxation of a slab in our DFT code, 3 runs (12 to 36 atoms): 20 to 169 s each on 16 vCPUs (AMD EPYC, Intel Xeon).", "r²SCAN+rVV10 single point of a slab in our DFT code, 3 runs (12 to 36 atoms): 23 to 85 s each on 16 vCPUs (AMD EPYC, Intel Xeon)."]}